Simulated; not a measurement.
{"reaction": "Ga(CH3)3 + H → Ga(CH2)(CH3)2 + H2", "what": "Abstraction in the gas: H takes H from C.", "about": "One reaction of two uncharged molecules in the gas. The first is a precursor for atomic layer or chemical vapour deposition, a fragment of one or the product of its earlier exchanges, and the other a co-reactant, etchant, by-product or radical that it may meet. Such reactions run where doses overlap, and are only analogues of those on a surface. The reaction was listed by rule, so the same pair may react faster in another way, and its molecules may never have been made. Each is taken as a monomer, though some, such as BH3 and many of Al's, dimerise. Formulas show which atoms are joined, and no multiple bonds.", "method": {"program": "PySCF 2.15.1, in Gaussian basis sets with density fitting. Elements beyond Kr have scalar-relativistic core potentials, and lighter ones no relativity.", "search": "The learned potential OrbMol-v2 searched each molecule's shapes, conformers and spins. It sought the path from random guesses with the bonds half made, and by drawing the free molecules together, and followed each saddle down on both sides. Isomers of one complex are taken to interconvert freely.", "structures": "The lowest few forms of each molecule and the lowest path's saddles were relaxed in ωB97X-D3(BJ), in def2-TZVP with def2-SVP on C and H. So were that path's intermediates, and the reactants' complex and the deepest one where the potential binds them by over 34 kJ/mol, in one whole spin. That functional also gave the harmonic vibrations (by finite differences), the dipoles, the Mayer bond orders and the Hirshfeld charges, whose free atoms are spherical, spin-restricted Hartree–Fock ones.", "energies": "Single points on those structures in def2-TZVPD, with no counterpoise correction. ωB97M-V is the main method, and each molecule has the spin that is lowest in it. Open shells are unrestricted, and so is a singlet saddle, pair's complex or molecule with a partly filled d shell, where ωB97X-D3(BJ) finds that lower. Those states were tested for stability only in that functional, from which the others start. The d⁰ molecules of Cr, Ru and Os were tested too, unless a doubt says otherwise, but are taken as open shells only where all four functionals prefer that by 8 kJ/mol or more, since exact exchange favours it. Other singlet molecules are restricted and untested. r²SCAN has no exact exchange, and usually puts barriers too low. Spin–orbit coupling is left out, but for the levels of free O, OH and halogen atoms, which are from separate first-order PBE0 runs in our DFT code.", "CCSD(T)": "On restricted Hartree–Fock orbitals with a frozen core, in def2-TZVPP, plus MP2's change on going to def2-QZVPP. It isn't extrapolated to a complete basis. Transition metals' outer s and p shells, and the d shells of Ga to Br and In to I, are correlated in these valence bases with no counterpoise correction, which overbinds their saddles and complexes (by up to 26 kJ/mol, or 39%, in a few tests in MP2).", "thermal_terms": "Ideal gases at 1 bar, of rigid rotors with unscaled harmonic vibrations, each in one conformer. The entropy of modes under about 100 cm⁻¹ is damped by Grimme's formula. All the methods share these terms.", "rates": "Transition-state theory from the free reactants over each saddle, with Eckart's tunnelling. That is in series with their meeting, as hard spheres 5 Å across, and with the products' parting, by detailed balance with such a meeting (or for a single product, with its falling apart at kT/h). They're forward rates, in the limit of high pressure, with any complex in a steady state. An error of 10 kJ/mol changes one eightfold at 300 °C. The shared entropies' error can be tenfold too, and isn't in the spread."}, "known_errors": ["Against measurements on small molecules, ωB97M-V missed three of our five marks. Its reaction enthalpies are off by 7 kJ/mol on average (8%) in 27 cases with no transition metal, which passed, and by 20 (24%) in 14 with one, which missed. Its 16 rates of abstraction are off threefold on average, which passed. Its 12 other rates are off twentyfold, and their changes between like cases by 106%, which missed. The worst are its only two of transition metals: Ti(NMe2)4 with NH3 is ten million times too slow, for no known reason, and Fe(CO)4 with H2, which changes spin, 20,000 times too fast. Its 20 activation energies are off by 7 kJ/mol (42%), which missed. In that order CCSD(T), which lacks that Ti case, is off by 6%, 16%, elevenfold, eightfold and 21%. Four more cases have no calculated rate. Nearly all the rates are of silanes and germanes, and none is of Mo, W, Ru, Rh or Ir, nor of an exchange between centres, a silylation, an addition to an oxo or a transfer of O.", "In 47 random cases with a rate, most of them small, a separate search from other random starts gave one over ten times higher in 1 (2%), by 300,000 times, and over ten times lower in 2.", "DFT refines only the potential's lowest saddle for a stage, unless that fails. "], "molecules": {"Ga(CH3)3": {"spin": "singlet", "reacting_bonds": ["C–H 1.10 Å, order 0.95"], "charges_e": ["Ga +0.52", "C -0.29"], "dipole_D": 0.0, "symmetry_number": 6}, "H": {"spin": "doublet", "dipole_D": 0.0, "symmetry_number": 1}, "Ga(CH2)(CH3)2": {"spin": "doublet", "charges_e": ["Ga +0.49"], "dipole_D": 0.1, "symmetry_number": 2}, "H2": {"spin": "singlet", "reacting_bonds": ["H–H 0.76 Å, order 1.00"], "dipole_D": 0.0, "symmetry_number": 2}}, "reaction_enthalpy_at_298_K_kJ_mol": {"ωB97M-V": -16.0, "PW6B95-D3(BJ)": -17.3, "PBE0-D3(BJ)": -11.9, "r²SCAN-D4": -31.0, "CCSD(T)": -21.3, "range": "19.1 kJ/mol, 98% of their mean size", "signs": "agree"}, "of_which_zero_point_kJ_mol": -6.6, "reaction_entropy_at_298_K_J_mol_K": 23.1, "ωB97M-V_reaction_free_energy_at_1_bar_kJ_mol": {"100 °C": -25.0, "200 °C": -28.1, "300 °C": -31.2, "400 °C": -34.5}, "paths": [{"whole_spin": "doublet", "tries": 312, "path": "The lowest found. A lower one may exist.", "stages": [{"saddle_between": "the reactants' complex and the products' complex, by descents in DFT", "imaginary_mode_cm-1": "1453i", "enthalpy_over_the_free_reactants_at_298_K_kJ_mol": {"ωB97M-V": 31.5, "PW6B95-D3(BJ)": 22.6, "PBE0-D3(BJ)": 18.8, "r²SCAN-D4": 2.3, "CCSD(T)": 31.0, "range": "29.2 kJ/mol, 137% of their mean size", "signs": "agree"}, "of_which_zero_point_kJ_mol": -5.2, "entropy_at_298_K_J_mol_K": -85.7, "parting": ["C–H 1.35 Å, order 0.48"], "forming": ["H–H 0.95 Å, order 0.48"], "charge_on_the_first_reactants_atoms_e": 0.03, "spin_on_them": 0.57, "structure_Å": "Ga 0.00 0.00 0.00; C 0.35 -1.93 -0.17; H 1.38 -2.20 0.11; H 0.18 -2.26 -1.21; H -0.34 -2.50 0.46; C -1.72 0.80 -0.52; H -2.42 0.06 -0.95; H -2.21 1.26 0.35; H -1.56 1.60 -1.26; C 1.41 1.20 0.65; H 2.04 1.56 -0.49; H 1.13 2.18 1.04; H 2.26 0.77 1.21; H 2.56 1.90 -1.21"}], "lowest_complexes_found": [{"what": "the reactants' complex", "enthalpy_over_the_free_reactants_at_298_K_kJ_mol": {"ωB97M-V": -37.4, "PW6B95-D3(BJ)": -38.9, "PBE0-D3(BJ)": -36.3, "r²SCAN-D4": -56.3, "range": "20.0 kJ/mol, 47% of their mean size", "signs": "agree"}, "entropy_at_298_K_J_mol_K": -76.2, "parting": ["C–H 1.09 Å, order 0.96"], "forming": ["H–H 3.06 Å, order 0.00"], "other_bonds_between_the_two": ["Ga–H 1.58 Å, order 0.94"], "charge_on_the_first_reactants_atoms_e": 0.16, "spin_on_them": 0.98}]}], "rates": {"°C": [100, 200, 300, 400], "log10_rate_constant_cm3_per_molecule_and_s": {"ωB97M-V": [-14.6, -13.8, -13.2, -12.7], "PW6B95-D3(BJ)": [-13.4, -12.8, -12.3, -12.0], "PBE0-D3(BJ)": [-12.9, -12.4, -12.0, -11.7], "r²SCAN-D4": [-10.8, -10.7, -10.6, -10.5], "CCSD(T)": [-14.6, -13.7, -13.1, -12.6], "range": [3.8, 3.1, 2.6, 2.2]}, "ωB97M-V_log10_chance_per_collision": [-6.0, -5.2, -4.6, -4.2], "ωB97M-V_limited_at_300_°C_by": "a saddle", "ωB97M-V_tunnelling_factor_at_the_highest_saddle": [4.4, 2.4, 1.8, 1.6]}, "run_times": ["search over shapes, conformers and spins, with the learned potential OrbMol-v2, 3 runs (2 to 13 atoms): 12 to 23 s each on 4 vCPUs (Intel Xeon).", "ωB97X-D3(BJ) relaxations and vibrations, and single points in four functionals, in PySCF, 4 runs (1 to 13 atoms): 3 to 506 s each on 4 vCPUs (AMD EPYC, Intel Xeon).", "search for a reaction's path, with the learned potential OrbMol-v2, 2 runs (14 atoms): 274 to 404 s each on 16 vCPUs (AMD EPYC, Intel Xeon).", "ωB97X-D3(BJ) saddle search and vibrations, and single points in four functionals, in PySCF (14 atoms): 1,305 s on 4 vCPUs (Intel Xeon).", "ωB97X-D3(BJ) relaxation of a complex, its vibrations, and single points in four functionals, in PySCF (14 atoms): 632 s on 4 vCPUs (Intel Xeon).", "CCSD(T) in a triple-zeta basis, and MP2 in that and a quadruple-zeta one, in PySCF, 2 runs (12 to 14 atoms): 1,680 to 2,839 s each on 16 vCPUs (AMD EPYC).", "CCSD(T) in a triple-zeta basis, and MP2 in that and a quadruple-zeta one, in PySCF (13 atoms): 567 s on 8 vCPUs (Intel Xeon).", "CCSD(T) in a triple-zeta basis, and MP2 in that and a quadruple-zeta one, in PySCF, 2 runs (1 to 2 atoms): 2 to 4 s each on 4 vCPUs (AMD EPYC)."]}